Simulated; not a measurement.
{"subject": "Segregation of Rh to the Σ11 (332)[1-10] symmetric tilt boundary of Mo (bcc)", "series": ["Guests at the Σ11 (332)[1-10] symmetric tilt boundary of Mo (bcc), in which the guest changes", "Rh at the grain boundaries of Mo (bcc), in which the boundary changes", "Rh at the Σ11 (332)[1-10] symmetric tilt boundary of bcc metals, in which the host changes"], "method": "Plane-wave PAW r²SCAN, at a cutoff of 450 eV, with no spin–orbit coupling, zero-point energy or entropy. The periodic cell has 152 sites and one guest for every 0.93 nm² of the boundary, 10.3 Å from its images. Its size is fixed, and its second boundary, whose atoms are held, is 13.0 Å away. The learned potential PET-MAD proposed forms at the boundary from 21 starts. r²SCAN relaxed 7 of those forms, mostly the likeliest to be lowest. The perfect crystal, in a cell of 128 sites, was searched likewise. The starts had the guest both on sites and in holes, and an atom that it replaces goes to the perfect crystal. A guest beside a vacancy wasn't tried, and a large one may lie lower there. Relaxations ran to 0.015 eV/Å, looser than the program's default, on 4 k-points with a Gaussian smearing of 0.25 eV. Each energy is a single point on 24 k-points, at a smearing of 0.15 eV, with a search for lower electronic states, extrapolated to no smearing. In those the program solves a few k-points and interpolates to the rest, which isn't its default, and the search's trials take a coarser mesh. The other cells' meshes are about as dense. The other methods are such single points on r²SCAN's lowest structures, scaled to their own volume of Mo: PBEsol (360 eV, lengths × 0.9932) and RPBE (360 eV, lengths × 1.008). Neighbours are an element's atoms up to 1.25 times as far as its nearest. A segregation energy is a form's energy less that of the guest's lowest form in the perfect crystal, so a negative one means that the boundary binds it. Whether the guest would dissolve or precipitate isn't tested.", "known_errors": "In our tests on 14 cases in metals, twice the area moved the lowest segregation energy by 0.04 eV on average (6% of the mean size, and at most 0.20 eV), and the change in the work of separation by 0.05 eV on average (5% of the mean size, and at most 0.39 eV). Harder searches on other potentials found a form over 0.05 eV lower, in the bulk or at the boundary, in none of 40 random cases, and on the faces in 1 of 40.", "lab_check": "This sort missed its lab check, of segregation energies in metals. Differences between guests' enthalpies in one metal were off by 0.43 eV, or 139% of their measured size. The median of three of our higher-energy boundaries stood for a polycrystal. Ours is the lowest site's energy at 0 K, while a measurement is made hot, and averages over many sites.", "clean_boundary": {"method": "r²SCAN", "crystal": "bcc", "sigma": 11, "disorientation_deg": 50.48, "energy_J_m2": 1.934, "excess_volume_A": 0.22, "work_of_separation_J_m2": 4.58, "roomiest_hole_radius_A": 2.0, "roomiest_hole_radius_in_the_bulk_A": 1.76, "repeat_in_coincidence_cells": 1, "found_by": "A search of 5,443 trials on interatomic potentials, ranked by the learned PET-MAD, varied the grains' slide, the boundary's number of atoms and its repeat, at the crystal's composition. r²SCAN relaxed the lowest candidates, and this is the lowest of those that ended soundly, or the simplest that ties with it. Another form lies within 3% of its energy."}, "in_the_perfect_crystal": [{"form": "in place of Mo", "r²SCAN": {"site_without_the_guest": {"neighbours": "14 Mo at a mean 2.91 Å", "Voronoi_volume_A3": 15.6}, "guest_to_neighbours_A": {"Mo": [2.76, 2.76, 2.76, 2.76, 2.76, 2.76, 2.76, 2.77, 3.1, 3.1, 3.1, 3.1, 3.11, 3.11]}, "guest_Voronoi_volume_A3": 15.9, "largest_move_of_the_host_A": 0.05, "guest_Bader_charge_e": -0.96}}], "at_the_boundary": [{"form": "in place of Mo, 0.7 Å from the plane", "such_places_per_nm2": 8.59, "r²SCAN": {"site_without_the_guest": {"neighbours": "12 Mo at a mean 2.84 Å", "Voronoi_volume_A3": 15.6}, "guest_to_neighbours_A": {"Mo": [2.54, 2.57, 2.65, 2.7, 2.7, 2.81, 2.92, 2.93, 2.95, 2.96, 2.99, 3.11]}, "guest_Voronoi_volume_A3": 15.4, "largest_move_of_the_host_A": 0.13, "guest_Bader_charge_e": -1.07, "segregation_energy_eV": -1.63}}, {"form": "in place of Mo, 1.9 Å from the plane", "such_places_per_nm2": 8.59, "r²SCAN": {"site_without_the_guest": {"neighbours": "12 Mo at a mean 2.83 Å", "Voronoi_volume_A3": 15.5}, "guest_to_neighbours_A": {"Mo": [2.52, 2.59, 2.6, 2.72, 2.72, 2.89, 2.9, 2.91, 2.91, 2.99, 3.0]}, "guest_Voronoi_volume_A3": 15.6, "largest_move_of_the_host_A": 0.56, "guest_Bader_charge_e": -1.05, "segregation_energy_eV": -1.28}}, {"form": "in place of Mo, 2.5 Å from the plane", "such_places_per_nm2": 8.59, "r²SCAN": {"site_without_the_guest": {"neighbours": "13 Mo at a mean 2.91 Å", "Voronoi_volume_A3": 16.5}, "guest_to_neighbours_A": {"Mo": [2.76, 2.76, 2.76, 2.76, 2.76, 2.82, 2.87, 2.87, 3.03, 3.04, 3.19, 3.19, 3.22, 3.42]}, "guest_Voronoi_volume_A3": 16.9, "largest_move_of_the_host_A": 0.56, "guest_Bader_charge_e": -0.88, "segregation_energy_eV": -0.79}}, {"form": "in place of Mo, 1.0 Å from the plane (the roomiest site)", "such_places_per_nm2": 8.59, "r²SCAN": {"site_without_the_guest": {"neighbours": "13 Mo at a mean 2.99 Å", "Voronoi_volume_A3": 17.8}, "guest_to_neighbours_A": {"Mo": [2.72, 2.72, 2.77, 2.77, 2.84, 2.84, 2.85, 2.94, 3.01, 3.08, 3.32, 3.32, 3.38]}, "guest_Voronoi_volume_A3": 17.4, "largest_move_of_the_host_A": 0.12, "guest_Bader_charge_e": -0.83, "segregation_energy_eV": -0.69}}, {"form": "in place of Mo, 3.8 Å from the plane", "such_places_per_nm2": 8.59, "r²SCAN": {"site_without_the_guest": {"neighbours": "14 Mo at a mean 2.91 Å", "Voronoi_volume_A3": 15.8}, "guest_to_neighbours_A": {"Mo": [2.7, 2.7, 2.76, 2.77, 2.82, 2.82, 2.86, 2.93, 2.93, 3.01, 3.19, 3.19, 3.22, 3.31]}, "guest_Voronoi_volume_A3": 16.5, "largest_move_of_the_host_A": 0.56, "guest_Bader_charge_e": -0.9, "segregation_energy_eV": -0.35}}, {"form": "in place of Mo, 3.1 Å from the plane (the tightest site)", "such_places_per_nm2": 8.59, "r²SCAN": {"site_without_the_guest": {"neighbours": "12 Mo at a mean 2.85 Å", "Voronoi_volume_A3": 15.3}, "guest_to_neighbours_A": {"Mo": [2.64, 2.69, 2.7, 2.72, 2.73, 2.75, 2.77, 2.78, 3.03, 3.03, 3.08, 3.11]}, "guest_Voronoi_volume_A3": 15.5, "largest_move_of_the_host_A": 0.06, "guest_Bader_charge_e": -0.93, "segregation_energy_eV": 0.09}}], "lowest_form": {"segregation_energy_eV": {"r²SCAN": -1.63, "PBEsol": -1.52, "RPBE": -1.45}, "agreement": "The methods agree on the sign. In r²SCAN, PBEsol and RPBE the boundary binds the guest. They span 0.18 eV, or 11% of the largest."}, "cohesion": {"method": "The cell is parted at the weakest cut that was found for the clean boundary (others may be as weak) by 13 Å of vacuum, with a dipole correction, and relaxed. The change in the work of separation is the guest's energy on the faces less that in its lowest form at the boundary (Rice and Wang's measure), so a positive one strengthens it and a negative one embrittles it. This is ideal brittle parting, with no plasticity, and it matters only as far as the guest gathers there. r²SCAN relaxed 3 of the potential's forms on the faces. Some places that would also draw an added Mo atom out of the perfect crystal aren't counted for an added guest.", "lab_check": "This sort passed its lab check, of the sign of a guest's effect on cohesion in metals. Most of those measurements are loose, and the size of the change is unchecked.", "with_the_guest_in_its_lowest_form_on_or_just_under_either_face": {"form": "in place of Mo, in the outermost plane of a face", "r²SCAN": {"site_without_the_guest": {"neighbours": "7 Mo at a mean 2.78 Å"}, "guest_to_neighbours_A": {"Mo": [2.48, 2.66, 2.66, 2.74, 2.94, 3.0, 3.0]}, "largest_move_of_the_host_A": 0.07, "guest_Bader_charge_e": -0.82, "change_in_work_function_eV": 0.12, "segregation_energy_eV": -1.27}, "change_in_work_of_separation_eV_per_guest": {"r²SCAN": 0.36, "PBEsol": 0.33, "RPBE": 0.19}, "at_this_coverage": {"r²SCAN": {"J_m2": 0.06, "percent_of_the_clean_work": 1.4}}, "agreement": "The methods agree on the sign. In r²SCAN, PBEsol and RPBE it raises the work of separation of the boundary. They span 0.17 eV, or 47% of the largest."}, "with_the_guest_left_where_that_cut_finds_it": "the same form"}, "structure": {"about": "The lowest form at the boundary, relaxed in r²SCAN, in Å, from the guest outwards. The boundary is normal to z.", "cell": [[8.912, 5.225, 0.0], [-8.912, 5.225, 0.0], [0.0, 0.0, 25.967]], "atoms": "Rh 0.00 0.00 0.00; Mo -0.01 0.35 2.51; Mo 0.00 0.56 -2.50; Mo 0.00 -2.35 -1.22; Mo -2.28 1.43 -0.18; Mo 2.28 1.43 -0.18; Mo -0.01 -2.50 1.30; Mo -2.19 -0.86 -1.74; Mo 2.19 -0.86 -1.74; Mo 2.20 -1.08 1.64; Mo -2.21 -1.08 1.64; Mo -0.01 2.68 1.31; Mo 0.00 2.87 -1.21; Mo 2.21 1.77 3.12; Mo -2.22 1.77 3.12; Mo 0.00 -1.82 -3.82; Mo -2.23 1.96 -3.10; Mo 2.23 1.96 -3.10; Mo -0.01 -1.99 3.81; Mo 2.21 -3.75 -0.27; Mo -2.21 -3.75 -0.27; Mo 4.46 0.06 0.01; Mo -4.46 0.06 0.01; Mo -0.01 3.22 3.81; Mo 2.23 -0.40 -4.46; Mo -2.23 -0.40 -4.46; Mo 2.22 -0.59 4.45; Mo -2.23 -0.59 4.45; Mo -2.22 -3.26 -3.12; Mo 2.22 -3.26 -3.12; Mo 0.00 3.40 -3.82; Mo 4.44 0.36 2.52; Mo -4.45 0.56 -2.48; Mo 4.45 0.56 -2.48; Mo -4.45 0.36 2.52; Mo 2.22 -3.43 3.11; Mo -2.23 -3.44 3.11; Mo -4.43 -2.32 -1.22; Mo 4.43 -2.32 -1.22; Mo 0.00 -5.17 0.01; Mo 0.00 0.84 5.16; Mo 0.00 1.04 -5.16; Mo 4.45 -2.51 1.31; Mo -4.46 -2.51 1.31; Mo 0.00 -4.69 -2.49; Mo 0.00 -4.88 2.52; Mo 4.45 -1.82 -3.81; Mo -4.45 -1.82 -3.81; Mo 4.45 -2.00 3.81; Mo -4.46 -2.00 3.81; Mo 2.22 2.26 5.81; Mo -2.23 2.26 5.81; Mo 0.00 -1.34 -6.49; Mo 0.00 -4.19 -5.15; Mo 0.00 -1.54 6.48; Mo 2.23 2.46 -5.82; Mo -2.23 2.46 -5.82; Mo 0.00 -4.39 5.15; Mo 2.23 -2.76 -5.82; Mo -2.23 -2.76 -5.82; Mo 4.45 0.84 5.16; Mo -4.46 0.84 5.16; Mo 4.45 1.03 -5.15; Mo -4.46 1.03 -5.15; Mo 2.22 -2.97 5.80; Mo -2.24 -2.97 5.80; Mo -6.68 -0.90 -1.78; Mo 6.68 -1.10 1.67; Mo 6.68 -0.90 -1.77; Mo -6.69 -1.10 1.67; Mo -0.01 3.69 6.49; Mo 2.22 -0.12 7.16; Mo -2.23 -0.12 7.16; Mo 2.23 0.10 -7.17; Mo -2.23 0.10 -7.17; Mo 0.00 3.89 -6.49; Mo -0.01 1.31 7.83; Mo -0.01 1.52 -7.82; Mo 4.45 -1.33 -6.49; Mo -4.46 -1.34 -6.49; Mo 4.45 -1.54 6.49; Mo -4.46 -1.54 6.49; Mo 6.68 -0.60 4.45; Mo 6.68 -0.40 -4.46; Mo -6.68 -0.40 -4.47; Mo -6.69 -0.60 4.45; Mo -0.01 -3.70 -7.82; Mo -0.01 -3.92 7.83; Mo 2.22 -2.27 -8.53; Mo 4.45 1.31 7.83; Mo -2.23 -2.27 -8.53; Mo -4.46 1.31 7.83; Mo 4.45 1.52 -7.82; Mo -4.46 1.52 -7.82; Mo 2.22 -2.49 8.51; Mo -2.23 -2.49 8.51; Mo 0.00 -0.86 -9.16; Mo 2.22 2.73 8.51; Mo -2.23 2.73 8.51; Mo -0.01 -1.07 9.16; Mo 2.22 2.96 -8.53; Mo -2.23 2.96 -8.53; Mo 6.68 -0.12 7.16; Mo -6.69 -0.12 7.16; Mo 6.68 0.10 -7.17; Mo -6.69 0.10 -7.17; Mo -0.01 4.15 9.15; Mo 2.22 0.36 9.86; Mo -2.23 0.36 9.86; Mo 2.22 0.59 -9.86; Mo -2.23 0.59 -9.86; Mo 0.00 4.37 -9.16; Mo 4.45 -0.86 -9.16; Mo -4.46 -0.86 -9.16; Mo 4.45 -1.07 9.16; Mo -4.46 -1.07 9.16; Mo -0.01 2.02 -10.45; Mo -0.01 1.76 10.50; Mo 0.00 -3.20 -10.45; Mo -0.01 -3.46 10.50; Mo 4.45 2.02 -10.45; Mo -4.46 2.02 -10.45; Mo 4.45 1.76 10.50; Mo -4.46 1.76 10.50; Mo 2.22 -2.02 11.20; Mo -2.23 -2.02 11.20; Mo -0.01 -0.34 -11.66; Mo 2.22 -1.75 -11.35; Mo -2.23 -1.75 -11.35; Mo -0.01 -0.59 11.78; Mo 2.22 3.21 11.20; Mo -2.23 3.21 11.20; Mo 6.68 0.36 9.86; Mo 6.68 0.59 -9.86; Mo -6.69 0.36 9.86; Mo -6.69 0.59 -9.86; Mo 2.22 3.47 -11.35; Mo -2.23 3.47 -11.35; Mo 4.45 -0.34 -11.66; Mo -4.46 -0.34 -11.66; Mo 4.45 -0.59 11.78; Mo -4.46 -0.59 11.78; Mo 0.00 4.88 -11.66; Mo 0.00 4.63 11.78; Mo 2.22 0.86 12.69; Mo -2.23 0.86 12.69; Mo -0.01 2.27 -12.97; Mo 0.00 -2.95 -12.97; Mo 4.45 2.27 -12.97; Mo -4.46 2.27 -12.97; Mo 6.68 0.86 12.69; Mo -6.69 0.86 12.69"}, "run_times": ["relaxations with the learned potential PET-MAD, which propose the guest's sites, 3 runs (128 to 152 atoms): 66 to 147 s each on 16 vCPUs (AMD EPYC, Intel Xeon).", "r²SCAN relaxation, 17 runs (128 to 153 atoms): 177 to 1,012 s each on 8 vCPUs (AMD EPYC, AMD EPYC 9755, Intel Xeon).", "r²SCAN single point, with a search for lower electronic states, in the DFT code, 9 runs (128 to 152 atoms): 340 to 4,648 s each on 16 vCPUs (AMD EPYC, Intel Xeon).", "PBEsol stresses of the perfect crystal, for its lattice, in the DFT code (1 atoms): 5 s on 16 vCPUs (AMD EPYC).", "PBEsol single point, with a search for lower electronic states, in the DFT code, 2 runs (128 to 152 atoms): 243 to 1,016 s each on 16 vCPUs (AMD EPYC, Intel Xeon 6975P-C).", "PBEsol single point, with a search for lower electronic states, in the DFT code (128 atoms): 25 s on one H200.", "RPBE stresses of the perfect crystal, for its lattice, in the DFT code (1 atoms): 4 s on 16 vCPUs (AMD EPYC).", "RPBE single point, with a search for lower electronic states, in the DFT code, 2 runs (128 to 152 atoms): 309 to 1,281 s each on 16 vCPUs (AMD EPYC 9755, Intel Xeon).", "RPBE single point, with a search for lower electronic states, in the DFT code (128 atoms): 15 s on one H200.", "PBEsol single point, with a search for lower electronic states, in the DFT code, 3 runs (152 atoms): 26 to 36 s each on one H100.", "RPBE single point, with a search for lower electronic states, in the DFT code, 3 runs (152 atoms): 29 to 30 s each on one H100.", "r²SCAN relaxation (152 atoms): 21 s on one H200.", "r²SCAN relaxation, 4 runs (152 atoms): 19 to 22 s each on one H100.", "r²SCAN single point, with a search for lower electronic states, in the DFT code (152 atoms): 59 s on one H200.", "r²SCAN single point, with a search for lower electronic states, in the DFT code (152 atoms): 68 s on one H100."]}